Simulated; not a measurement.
{"material": "P-3m1 Ta₂C(0001) on I-42d ZnSnP₂(101)", "family": "metals on semiconductors and insulators", "design": {"substrate": "ZnSnP2", "film": "Ta2C", "fit": 1}, "method": "One abrupt interface between two stoichiometric slabs in vacuum, at 0 K, with the film strained to the substrate. Indices are on the axes of each space group's standard setting. Each crystal was relaxed beforehand in r²SCAN+rVV10 in VASP. The learned potential PET-MAD ranked its faces and endings, and with D3 chose the arrangement, and but for magnetic metals and some other magnets set the film's thinning and inner displacements and each slab's far face, which DFT holds as they are. r²SCAN+rVV10 in our DFT code (PAW, 480 eV, dipole correction) relaxed up to 6 Å on each side of the interface, and the same atoms of each slab alone, for up to three pairs of endings. The values are those of the pair with the highest work of separation less the cost of its two cuts, which is the potential's less what the bare slabs gain in DFT. Band edges are those of the unstrained bulk crystals in HSE06, plus any spin–orbit shift from r²SCAN in VASP, lined up by the atoms' potentials in each slab's middle, and followed to the interface along any field there.", "check_against_measurements": {"summary": "The barriers were compared with published measurements on 249 pairs, whatever face was measured and with a pair's two barriers related by its measured gap, and were 0.45 eV off for electrons and 0.53 for holes (root mean square), with the largest misses on wide gaps. Their differences between two substrates under one metal beat predicting none, though for electrons only narrowly without the gaps of over 5 eV, but those between two metals on one substrate didn't: they were 0.44 eV off against 0.38, though 70% of those measured at 0.2 eV or more had the right sign. The works were compared with those of 62 pairs, mostly from liquid drops on ceramics or glass and then raised by 28% (the median by which the solid metals' calculated surface energies exceed their liquids' measured surface tensions), and were 0.76 J/m² too high on average, most of all on nitrides, SiC and diamond, and their differences were worse than predicting none (1.04 against 0.54 J/m²). The dipole is unchecked. Where two metals' barriers were calculated to differ by 0.65 eV or more, the measured difference was typically a third of that, so a ranking of metals is the calculation's, and may not hold in real contacts. The 25 electron barriers that were calculated at 0.6 eV or less, with 1.5 eV or more for holes, were 0.5 eV too low on average. About a fifth of the library was added after this comparison: most of its magnets, ordered alloys and semimetals, every crystal of over 24 atoms, and those with Pr, Nd or a noble gas. Eleven electron barriers with those metals, seven of them Cr's, were then 0.77 eV off, or 0.43 without Cr on BN, which was 2.2 eV too low. Three more were stopped unfinished.", "properties": {"electron barrier": {"bar": "missed, with an error in a change of substrate of 0.63 eV, against a bar of 0.40 and 1.31 for predicting no change", "least_change_taken_as_resolved": "0.65 eV"}, "hole barrier": {"bar": "missed, with an error in a change of substrate of 0.80 eV, against a bar of 0.40 and 1.71 for predicting no change", "least_change_taken_as_resolved": "0.8 eV"}}, "failed": {"a barrier's change between two metals on one substrate": "an error of 0.44 eV, against a bar of 0.40 and 0.38 for predicting no change", "work of separation": "an error in a change of 1.04 J/m², against a bar of 0.45 and 0.54 for predicting no change"}}, "known_limit": "Against measurements of liquid metals on crystals with a gap, this method's works of separation did worse than predicting no change. They are those of ideal, clean faces, and can be many times the measured ones, above all on diamond, SiC and nitrides. Our DFT code often warns that a k-mesh, which is shifted off Γ, lacks the crystal's symmetry. For 107 bulk crystals with that warning, the HSE06 gaps were within 0.1 eV of VASP's. Its effect on the slabs is untested.", "warnings": ["Nothing tests how far the two crystals would react in time, or whether this interface could be grown. Other faces, endings or oxygen contents can give very different values."], "caution": "Some of these results are doubtful; see the notes after them.", "substrate": {"formula": "ZnSnP2", "space_group": "I-42d", "lattice_lengths_A": [5.631, 5.631, 11.285], "face": "(101)", "cells_in_the_ending": 2, "outer_planes_before_relaxing": "Zn, P at 0.6 Å, Zn at 1.3 Å, P₂ at 1.8 Å", "on_the_relaxed_bare_face": "each element's outermost atom lies at a depth of 0.0 Å for P, 0.5 Å for Zn and 2.0 Å for Sn", "hse06_gap_eV": 1.72, "r2scan_rvv10_gap_without_spin_orbit_coupling_eV": 1.29, "spin_orbit_coupling_included": true, "bare_ionisation_energy_eV": 5.51, "bare_electron_affinity_eV": 3.79}, "film": {"formula": "Ta2C", "space_group": "P-3m1", "lattice_lengths_A": [3.103, 3.103, 4.935], "face": "(0001)", "cells_in_the_ending": 1, "outer_planes_before_relaxing": "Ta, C at 1.3 Å, Ta at 2.5 Å", "on_the_relaxed_bare_face": "each element's outermost atom lies at a depth of 0.0 Å for Ta and 1.2 Å for C", "note": "The lattice lengths are the unstrained crystal's, and the bare levels the strained film's.", "bare_work_function_eV": 5.05}, "fit": "8 cells of Ta₂C(0001) on 2 of ZnSnP₂(101), with [1-100] along [010], in 71.0 Å² and 152 atoms; the film is strained by +4.8% and +1.6% in the plane and −1.9% along its normal", "values": {"electron_barrier_eV": 1.08, "hole_barrier_eV": 0.64, "work_of_separation_J_per_m2": 3.45, "shortest_distance_across_A": 2.47, "interface_dipole_eV": 0.18}, "standard_errors": {}, "definitions": {"electron_barrier_eV": "The substrate's conduction edge less the Fermi level.", "hole_barrier_eV": "The Fermi level less the substrate's valence edge.", "work_of_separation_J_per_m2": "The energy to part the interface into two relaxed slabs, with the film still strained.", "shortest_distance_across_A": "The shortest distance between an atom of the substrate and one of the film.", "interface_dipole_eV": "How far joining raises the film's levels against the substrate's, from where a common vacuum level puts them."}, "search": ["the learned potential PET-MAD, with D3's dispersion, relaxed 32 placings of 2 pairs of endings, and has a work of separation of 3.51 J/m² for this one", "ZnSnP₂(101) is made neutral by a partly filled outer plane, and ends, before relaxing and in 2 cells of its face, in Zn, P at 0.6 Å, Zn at 1.3 Å, P₂ at 1.8 Å", "Ta₂C ends, before relaxing and in one cell of its face, in Ta, C at 1.3 Å, Ta at 2.5 Å"], "other_endings": ["in the same DFT with ZnSnP₂ ending in P, Zn₂ at 0.6 Å, P₂ at 1.1 Å, Sn₂ at 1.9 Å, which ranks 0.20 J/m² behind: electron barrier 0.90 eV, hole barrier 0.82 eV, dipole +0.64 eV and work of separation 3.34 J/m², with a bare ionisation energy of 5.23 eV for ZnSnP₂ and Ta–P nearest across (its joined cell's furthest atom, of P, moved 1.63 Å; less sure, for a rearranged joined cell and the start of a reaction or of mixing)"], "bonding": "shortest distance across 2.47 Å (Ta–P, the film's atom first); contacts within 1.17 times their covalent radii and 0.7 Å of both atoms' shortest: Ta–P 16.9 per nm² at 2.47–2.56 Å, Ta–Zn 7.0 per nm² at 2.63–3.04 Å, Ta–Sn 8.4 per nm² at 2.86–3.08 Å", "structure": {"cell_A": [[5.631, 0.0, 0.0], [0.0, 12.612, 0.0], [0.0, 0.0, 51.84]], "symbols": "Zn P Zn P P Sn Sn P P Sn Sn P P Zn Zn P P Zn Zn P P Sn Sn P P Sn Sn P P Zn Zn P P Zn Zn P P Sn Sn P P Sn Sn P P Zn Zn P P Zn Zn P P Sn Sn P P Sn Sn P P Zn Zn P P Zn Zn P P Sn Sn P P Sn Sn P P Zn P Zn Ta C Ta Ta C Ta Ta C Ta Ta C Ta Ta C Ta Ta C Ta Ta C Ta Ta C Ta Ta C Ta Ta C Ta Ta C Ta Ta C Ta Ta C Ta Ta C Ta Ta C Ta Ta C Ta Ta C Ta Ta C Ta Ta C Ta Ta C Ta Ta C Ta Ta C Ta Ta C Ta Ta C Ta", "substrate_atoms": 80, "positions_from_the_learned_potential_A": [[0.04, 0.63, 7.28], [1.63, 2.1, 6.81], [0.43, 3.7, 8.01], [4.13, 11.84, 8.11], [1.54, 5.77, 8.06], [2.81, 1.27, 8.86], [0.31, 7.52, 9.29], [1.61, 9.58, 9.32], [4.36, 3.16, 9.53], [5.62, 11.35, 10.11], [2.85, 5.06, 10.12], [1.41, 0.69, 10.89], [4.16, 7.05, 10.93], [0.03, 2.53, 11.41], [2.76, 8.94, 11.36], [4.1, 10.76, 12.03], [1.3, 4.45, 12.02], [2.82, 0.03, 12.66], [0.0, 6.34, 12.66], [4.22, 1.87, 13.18], [1.41, 8.17, 13.18], [2.82, 3.81, 13.92], [0.0, 10.12, 13.92], [1.53, 12.01, 14.55], [4.35, 5.7, 14.55], [0.0, 1.29, 15.18], [2.82, 7.59, 15.18], [1.41, 3.23, 15.92], [4.22, 9.54, 15.92], [0.0, 5.07, 16.44], [2.82, 11.38, 16.44], [4.1, 0.65, 17.07], [1.28, 6.96, 17.07], [2.82, 2.55, 17.7], [0.0, 8.85, 17.7], [4.22, 4.38, 18.22], [1.41, 10.69, 18.22], [2.82, 6.33, 18.96], [0.0, 0.02, 18.96], [1.53, 1.91, 19.59], [4.35, 8.22, 19.59], [0.0, 3.8, 20.22], [2.82, 10.11, 20.22], [1.41, 5.75, 20.96], [4.22, 12.05, 20.96], [0.0, 7.58, 21.48], [2.82, 1.28, 21.48], [4.1, 3.17, 22.11], [1.28, 9.47, 22.11], [2.82, 5.06, 22.74], [0.0, 11.37, 22.74], [4.22, 6.9, 23.26], [1.41, 0.59, 23.26], [2.82, 8.84, 24.0], [0.0, 2.54, 24.0], [1.53, 4.43, 24.63], [4.35, 10.73, 24.63], [0.0, 6.32, 25.26], [2.82, 0.01, 25.26], [1.41, 8.26, 25.99], [4.22, 1.96, 25.99], [5.63, 10.08, 26.6], [2.75, 3.73, 26.56], [4.04, 5.69, 27.06], [1.31, 11.96, 27.16], [3.06, 7.78, 27.59], [5.59, 1.15, 27.74], [4.22, 9.63, 28.47], [1.34, 2.99, 28.38], [3.31, 12.02, 28.76], [5.55, 5.06, 28.96], [1.76, 6.72, 29.2], [4.97, 0.9, 31.18], [1.75, 8.73, 30.73], [2.3, 2.58, 30.65], [2.12, 11.8, 31.17], [4.88, 4.12, 31.27], [2.43, 5.6, 31.02], [4.76, 7.18, 31.3], [4.75, 9.76, 30.76], [4.88, 10.34, 45.03], [3.95, 8.77, 43.84], [0.19, 8.77, 42.66], [4.89, 10.35, 40.24], [3.95, 8.77, 39.03], [0.2, 8.77, 37.82], [4.9, 10.37, 35.4], [3.95, 8.77, 34.27], [0.15, 8.71, 33.08], [4.88, 0.88, 45.03], [3.95, 11.92, 43.84], [0.19, 11.92, 42.66], [4.89, 0.89, 40.24], [3.95, 11.92, 39.03], [0.2, 11.92, 37.82], [4.9, 0.87, 35.37], [3.96, 11.91, 34.13], [0.25, 11.92, 32.89], [2.07, 11.92, 45.03], [1.13, 10.34, 43.84], [3.01, 10.34, 42.66], [2.07, 11.92, 40.24], [1.14, 10.35, 39.03], [3.02, 10.35, 37.82], [2.08, 11.93, 35.39], [1.15, 10.34, 34.19], [2.98, 10.33, 33.0], [4.88, 4.04, 45.03], [3.95, 2.46, 43.84], [0.19, 2.46, 42.66], [4.89, 4.04, 40.24], [3.95, 2.46, 39.03], [0.2, 2.46, 37.82], [4.91, 4.01, 35.43], [3.98, 2.44, 34.17], [0.16, 2.48, 32.95], [2.07, 2.46, 45.03], [1.13, 0.88, 43.84], [3.01, 0.88, 42.66], [2.07, 2.46, 40.24], [1.14, 0.89, 39.03], [3.02, 0.89, 37.82], [2.08, 2.42, 35.36], [1.14, 0.85, 34.12], [3.08, 0.83, 32.89], [4.88, 7.19, 45.03], [3.95, 5.61, 43.84], [0.19, 5.61, 42.66], [4.89, 7.19, 40.24], [3.95, 5.62, 39.03], [0.2, 5.62, 37.82], [4.9, 7.19, 35.47], [3.96, 5.61, 34.24], [0.17, 5.63, 33.05], [2.07, 5.61, 45.03], [1.13, 4.04, 43.84], [3.01, 4.04, 42.66], [2.07, 5.62, 40.24], [1.14, 4.04, 39.03], [3.02, 4.04, 37.82], [2.07, 5.59, 35.43], [1.14, 4.03, 34.21], [3.04, 4.05, 33.04], [2.07, 8.77, 45.03], [1.13, 7.19, 43.84], [3.01, 7.19, 42.66], [2.07, 8.77, 40.24], [1.14, 7.19, 39.03], [3.02, 7.19, 37.82], [2.07, 8.79, 35.45], [1.13, 7.2, 34.27], [3.04, 7.23, 33.13]], "relaxed_positions_A": [[0.04, 0.63, 7.28], [1.63, 2.1, 6.81], [0.43, 3.7, 8.01], [4.13, 11.84, 8.11], [1.54, 5.77, 8.06], [2.81, 1.27, 8.86], [0.31, 7.52, 9.29], [1.61, 9.58, 9.32], [4.36, 3.16, 9.53], [5.62, 11.35, 10.11], [2.85, 5.06, 10.12], [1.41, 0.69, 10.89], [4.16, 7.05, 10.93], [0.03, 2.53, 11.41], [2.76, 8.94, 11.36], [4.1, 10.76, 12.03], [1.3, 4.45, 12.02], [2.82, 0.03, 12.66], [0.0, 6.34, 12.66], [4.22, 1.87, 13.18], [1.41, 8.17, 13.18], [2.82, 3.81, 13.92], [0.0, 10.12, 13.92], [1.53, 12.01, 14.55], [4.35, 5.7, 14.55], [0.0, 1.29, 15.18], [2.82, 7.59, 15.18], [1.41, 3.23, 15.92], [4.22, 9.54, 15.92], [0.0, 5.07, 16.44], [2.82, 11.38, 16.44], [4.1, 0.65, 17.07], [1.28, 6.96, 17.07], [2.82, 2.55, 17.7], [0.0, 8.85, 17.7], [4.22, 4.38, 18.22], [1.41, 10.69, 18.22], [2.82, 6.33, 18.96], [0.0, 0.02, 18.96], [1.53, 1.91, 19.59], [4.35, 8.22, 19.59], [0.0, 3.8, 20.22], [2.82, 10.11, 20.22], [1.41, 5.75, 20.96], [4.22, 12.05, 20.96], [0.0, 7.58, 21.48], [2.82, 1.28, 21.48], [4.1, 3.17, 22.11], [1.28, 9.47, 22.11], [2.82, 5.06, 22.74], [0.0, 11.37, 22.74], [4.22, 6.9, 23.26], [1.41, 0.59, 23.26], [2.82, 8.84, 24.0], [0.0, 2.54, 24.0], [1.53, 4.43, 24.63], [4.35, 10.73, 24.63], [0.0, 6.32, 25.26], [2.82, 0.01, 25.26], [1.41, 8.26, 25.99], [4.22, 1.96, 25.99], [5.62, 10.08, 26.6], [2.76, 3.74, 26.56], [4.05, 5.68, 27.08], [1.33, 11.93, 27.18], [3.07, 7.78, 27.59], [5.63, 1.15, 27.68], [4.23, 9.62, 28.53], [1.36, 2.96, 28.41], [3.35, 12.02, 28.76], [5.57, 5.04, 28.96], [1.79, 6.72, 29.24], [5.01, 0.85, 31.25], [1.9, 8.78, 30.8], [2.13, 2.56, 30.79], [2.18, 11.85, 31.21], [4.97, 4.15, 31.34], [2.48, 5.59, 31.05], [4.84, 7.17, 31.35], [4.84, 9.71, 30.79], [4.99, 10.33, 45.11], [4.06, 8.75, 43.91], [0.3, 8.75, 42.74], [5.0, 10.33, 40.32], [4.06, 8.75, 39.11], [0.31, 8.75, 37.89], [4.99, 10.36, 35.45], [4.02, 8.77, 34.32], [0.22, 8.71, 33.11], [4.99, 0.87, 45.11], [4.06, 11.9, 43.91], [0.3, 11.9, 42.74], [5.0, 0.87, 40.32], [4.06, 11.91, 39.11], [0.31, 11.91, 37.89], [4.96, 0.86, 35.45], [4.03, 11.9, 34.23], [0.31, 11.94, 32.96], [2.18, 11.9, 45.11], [1.24, 10.33, 43.91], [3.12, 10.33, 42.74], [2.18, 11.91, 40.32], [1.25, 10.33, 39.11], [3.13, 10.33, 37.89], [2.15, 11.92, 35.45], [1.23, 10.33, 34.25], [3.06, 10.34, 33.04], [4.99, 4.02, 45.11], [4.06, 2.45, 43.91], [0.3, 2.44, 42.74], [5.0, 4.02, 40.32], [4.06, 2.45, 39.11], [0.31, 2.45, 37.89], [4.96, 4.01, 35.5], [4.03, 2.44, 34.25], [0.2, 2.48, 33.02], [2.18, 2.44, 45.11], [1.24, 0.87, 43.91], [3.12, 0.87, 42.74], [2.18, 2.45, 40.32], [1.25, 0.87, 39.11], [3.13, 0.87, 37.89], [2.15, 2.42, 35.42], [1.21, 0.86, 34.2], [3.16, 0.81, 32.96], [4.99, 7.17, 45.11], [4.06, 5.6, 43.91], [0.3, 5.6, 42.74], [5.0, 7.18, 40.32], [4.06, 5.6, 39.11], [0.31, 5.6, 37.89], [4.96, 7.18, 35.53], [4.03, 5.61, 34.32], [0.24, 5.63, 33.11], [2.18, 5.6, 45.11], [1.24, 4.02, 43.91], [3.12, 4.02, 42.74], [2.18, 5.6, 40.32], [1.25, 4.02, 39.11], [3.13, 4.02, 37.89], [2.15, 5.59, 35.49], [1.21, 4.02, 34.27], [3.12, 4.04, 33.08], [2.18, 8.75, 45.11], [1.24, 7.17, 43.91], [3.12, 7.17, 42.74], [2.18, 8.75, 40.32], [1.25, 7.18, 39.11], [3.13, 7.18, 37.89], [2.16, 8.78, 35.51], [1.2, 7.2, 34.34], [3.1, 7.22, 33.17]], "largest_force_eV_per_A": 0.061}, "notes_on_the_results": {"warnings": ["ZnSnP₂'s bare levels, and so the dipole, are those of its partly filled plane, and may be far from a real surface's. So may the line-up, where the crystals hardly bond.", "The joined cell has rearranged, moving an atom of Zn in ZnSnP₂ by 2.9 Å, and another search could end elsewhere.", "The crystals have begun to react or mix, and the values include that. These atoms have lost at least half of their shortest bonds to their own crystal, and are bonded to the other: 1 P of ZnSnP₂ (from Sn to Ta) and 1 P of ZnSnP₂ (from Zn to Ta)."]}, "run_times": ["structure search with the learned potential PET-MAD and D3 (152 atoms): 229 s on 16 vCPUs (Intel Xeon).", "r²SCAN+rVV10 potentials and edges of a bulk crystal in our DFT code (8 atoms): 7 s on 16 vCPUs (AMD EPYC).", "HSE06 band edges of a bulk crystal in our DFT code (8 atoms): 9 s on 16 vCPUs (AMD EPYC).", "r²SCAN+rVV10 relaxation of a slab in our DFT code, 5 runs (72 to 152 atoms): 99 to 903 s each on 16 vCPUs (AMD EPYC, Intel Xeon).", "r²SCAN+rVV10 single point of a slab in our DFT code, 2 runs (152 atoms): 379 to 609 s each on 60 vCPUs (Intel Xeon).", "r²SCAN+rVV10 single point of a slab in our DFT code, 3 runs (72 to 80 atoms): 98 to 120 s each on 16 vCPUs (AMD EPYC)."]}